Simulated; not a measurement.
{"property": "binding of a point defect to a dislocation", "host": "W", "host_structure": "bcc", "dislocation": "1/2⟨111⟩ screw dislocation", "burgers_vector": "1/2⟨111⟩, 2.73 Å long", "line": "⟨111⟩", "defect": "Si in place of W", "series": ["Substitutes for W, and its vacancy, at the 1/2⟨111⟩ screw dislocation in W, by defect", "Si in place of W at the dislocations of W, by dislocation", "Substitutional Si at the 1/2⟨111⟩ screw dislocation in bcc elements, by host"], "definition": "The defect's energy in the perfect crystal less that at its best place found at the core, each over the same cell without it, so that a positive value means attraction. The defect is defined by the atoms added and removed, and may take any shape.", "cell": "A periodic cell of 693 atoms, 8.2 Å long along the line, has two straight dislocations of opposite sign. Each lies 24 Å from the nearest other, and the cell was strained to cancel its mean normal stresses across the line, which leaves shear stresses of up to 0.2 GPa. One dislocation takes the defect.", "method": "Plane-wave PAW DFT in our DFT code, at 0 K, with no vibrations or spin–orbit coupling. Every run has a cutoff of 330 eV (the middle of its fade, and below the program's default for many elements), with our DFT code's larger frozen core for W, and Gaussian smearing of 0.25 eV. PBEsol relaxed the structures, at its own lattice. The values in r²SCAN and RPBE are single points on those, scaled to each one's own volume. Each supercell's energy follows our DFT code's search for lower electronic states, magnetic ones included. The reference is a perfect supercell of 216 atoms with the same length along the line. Forces are under 0.02 eV/Å, with the atoms over 11 Å across the line from the defect held, on a 1×1×2 k-mesh that is shifted by a quarter step. Half-shifted meshes of 2×2×8 and 3×3×8 in the two cells, run from the same moments with no new search, change PBEsol's binding by -0.02 eV, which is added to each method's value. They also decide between places within 0.08 eV.", "search": "At the core the learned potential PET-MAD made 22 relaxations, from unlike sites and from random leaps. DFT relaxed 4 structures: the lowest of those and some sites picked for their strain or bonding. The perfect crystal was searched likewise, with 1 in DFT.", "known_errors": "This kind of calculation narrowly missed its check against measurements. r²SCAN gave 9 of 13 bindings within a factor of 1.5 (median error 18%), while H in Al, N in Fe, O in Ta and Ag in Al were 36 to 70% too weak. Differences between like cases had 13 of 16 signs right, but a median error of 53%, where 50% was allowed. That covers only the hosts Al, Fe, Ni, Cu, Ag, Ta and W. In a test with embedded-atom potentials, this cell bound a vacancy 0% more strongly in W and 6% more strongly in Fe than a cell over twice as wide. In 5 DFT repeats, a line at least half as long again changed the binding by 0.015 eV (3%) on average. In 11 random cases, a search twice as wide and from another seed changed none by over 0.03 eV (3%). On nine bindings in Al, Cu, Mo and W, eight of them in smaller cells, r²SCAN in VASP differed by 0.012 eV (2%) on average, and by at most 0.035 eV (9%). On 27 in Al, Nb and Ta it differed by 0.029 eV (4%) on average, and most for Fe, whose moments differed too: by 0.12 eV (14%) in Ta, and by 0.23 eV in Nb, where our DFT code found no binding. In 58 tests of r²SCAN, PBEsol and RPBE on small cells, these settings gave forces within 0.5% of those at 600 eV with the default cores.", "binding_energy_eV": {"PBEsol": 0.79, "r²SCAN": 0.84, "RPBE": 0.81}, "agreement": "All find attraction. They span 0.05 eV, or 6% of their mean size.", "by_place": {"about": "PBEsol's binding at each unlike place that it relaxed, on the relaxations' mesh, plus the finer meshes' change of the best place's binding. So the other rows can be 0.1 eV off.", "columns": ["x from the core's middle (Å)", "y", "the clean site's volume (% over the crystal's)", "nearest atoms", "binding (eV)"], "rows": [[0.0, 1.5, 3.4, "10 W at 2.62–2.99 Å", 0.79], [2.7, 1.5, 1.4, "12 W at 2.61–3.14 Å", 0.61], [-14.2, -9.7, 0.1, "14 W at 2.73–3.15 Å", 0.03], [-12.9, -12.0, 0.1, "14 W at 2.73–3.14 Å", 0.02, "between the dislocations"]]}, "structures_in_PBEsol": {"about": "Of the main states. Atoms are given in Å from the guest, with z along the line, and at the core y normal to {110}. The crystal's nearest neighbours are 2.73 Å apart. A Löwdin charge depends on its basis, and suits only a comparison of the two places.", "clean_core": {"atoms_unlike_the_crystal's_by_common_neighbour_analysis_in_2.73_ang_of_line": {"other": 3}}, "at_the_core": {"ang_from_the_core's_middle": 1.5, "clean_site's_Voronoi_volume_percent_over_the_crystal's": 3.4, "nearest_atoms": "10 W at 2.62–2.99 Å", "ang_off_its_site": 0.08, "host_atoms_that_moved_over_0.3_bonds": 0, "Lowdin_charge_e": -0.3, "moment_added_to_the_cell_muB": 0.0, "atoms": ["Si 0.00 0.00 0.00", "W 2.59 -0.08 0.38", "W -2.59 -0.08 -0.35", "W 1.30 2.13 -1.07", "W -1.30 2.13 1.09", "W 0.03 -0.07 -2.75", "W -0.04 -0.07 2.76", "W -1.28 -2.30 -0.85", "W 1.27 -2.30 0.88", "W -1.29 2.14 -1.63", "W 1.28 2.14 1.66", "W 1.33 -2.36 -1.85", "W -1.35 -2.36 1.89", "W 2.66 -0.10 -2.35", "W -2.67 -0.10 2.39", "W -2.63 -0.09 -3.10", "W 2.62 -0.09 3.13"]}, "in_the_perfect_crystal": {"nearest_atoms": "14 W at 2.73–3.13 Å", "ang_off_its_site": 0.0, "host_atoms_that_moved_over_0.3_bonds": 0, "Lowdin_charge_e": -0.27, "moment_added_to_the_cell_muB": 0.0, "atoms": ["Si 0.00 0.00 0.00", "W -2.57 0.00 -0.91", "W 2.57 0.00 0.91", "W -1.29 -2.23 0.92", "W 1.29 -2.23 -0.91", "W 1.29 2.23 -0.92", "W -1.29 2.23 0.91", "W 0.00 0.00 -2.74", "W 0.00 0.00 2.74", "W -1.28 -2.21 -1.81", "W 1.28 -2.21 1.81", "W -1.28 2.21 -1.81", "W 1.28 2.21 1.81", "W 2.55 0.00 -1.81", "W -2.55 0.00 1.81"]}}, "run_times": ["PBEsol relaxation of the host alone in the dipole's cell, with a search for lower electronic states, in our DFT code (693 atoms): 180 s on one H200.", "a search of a defect's sites and shapes, with the learned potential PET-MAD, 2 runs (216 to 693 atoms): 76 to 86 s each on 16 vCPUs (AMD EPYC).", "PBEsol relaxation of the defect in the dipole's cell, with a search for lower electronic states, in our DFT code, 4 runs (693 atoms): 170 to 188 s each on one H200.", "PBEsol single point of the host alone in the dipole's cell, on a finer mesh, in our DFT code (693 atoms): 131 s on one H100.", "PBEsol single point of the defect in the dipole's cell, on a finer mesh, in our DFT code (693 atoms): 130 s on one H100.", "r²SCAN single point of the defect in the dipole's cell, with a search for lower electronic states, in our DFT code (693 atoms): 261 s on one H200.", "r²SCAN single point of the host alone in the dipole's cell, with a search for lower electronic states, in our DFT code (693 atoms): 254 s on one H200.", "RPBE single point of the defect in the dipole's cell, with a search for lower electronic states, in our DFT code (693 atoms): 147 s on one H200.", "RPBE single point of the host alone in the dipole's cell, with a search for lower electronic states, in our DFT code (693 atoms): 140 s on one H200.", "PBEsol relaxation of the host alone in the perfect supercell, with a search for lower electronic states, in our DFT code (216 atoms): 1,036 s on 8 vCPUs (AMD EPYC).", "PBEsol relaxation of the defect in the perfect supercell, with a search for lower electronic states, in our DFT code (216 atoms): 1,152 s on 8 vCPUs (AMD EPYC).", "PBEsol single point of the host alone in the perfect supercell, on a finer mesh, in our DFT code (216 atoms): 25 s on one H200.", "PBEsol single point of the defect in the perfect supercell, on a finer mesh, in our DFT code (216 atoms): 26 s on one H200.", "r²SCAN single point of the defect in the perfect supercell, with a search for lower electronic states, in our DFT code (216 atoms): 1,781 s on 8 vCPUs (AMD EPYC).", "r²SCAN single point of the host alone in the perfect supercell, with a search for lower electronic states, in our DFT code (216 atoms): 1,299 s on 8 vCPUs (AMD EPYC).", "RPBE single point of the defect in the perfect supercell, with a search for lower electronic states, in our DFT code (216 atoms): 989 s on 8 vCPUs (AMD EPYC).", "RPBE single point of the host alone in the perfect supercell, with a search for lower electronic states, in our DFT code (216 atoms): 767 s on 8 vCPUs (AMD EPYC)."]}